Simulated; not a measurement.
{"series": "Ordered monolayers: R = 11-aminoundecyl; bare monoclinic HfO₂(-111); 4.58 molecules per nm²", "what_changes": "the head", "about": "These values are gathered from the members' own records, and the series may have further members that aren't given here. A pair of members is compared in the methods that have both. The methods disagree on it if two put it in opposite orders, each by more than any stated margin, and it's otherwise too close to tell if one is within that margin. Signs are counted likewise. A percentage is null where the mean size is within the margin. Agreement between methods doesn't show that they're right.", "quantities": [{"quantity": "the energy of the equation, per molecule, in eV", "methods_and_checks": ["Plane-wave PAW DFT in VASP 6.6.1, at 0 K with no vibrations. rev-vdW-DF2 relaxed the structures, and r²SCAN+rVV10, optB88-vdW and BEEF-vdW are single points on those. These calculations missed our marks against measured monolayers, as their changes of work function are off by 69 to 87%, mostly too negative, and their energies are unchecked. A second, harder search of 55 random layers found a packing over 0.1 eV lower for 3 of them, by up to 0.3 eV (16%). It moved their changes of work function, which depend strongly on the packing, by about 0.14 eV (12%) on average, and by up to 1.6 eV."], "members": [{"member": "R–COOH → RCOO* + H*", "rev-vdW-DF2": -3.02, "r²SCAN+rVV10": -3.29, "optB88-vdW": -3.54, "BEEF-vdW": -2.27}, {"member": "R–PO(OH)₂ → RPO₃H* + H*", "note": "A proton has passed between the cell's heads, which hold 0 and 2 acidic H, so the equation gives only their average form.", "rev-vdW-DF2": -3.56, "r²SCAN+rVV10": -3.87, "optB88-vdW": -4.08, "BEEF-vdW": -2.61}, {"member": "R–SH → RS* + H*", "note": "Protons moved as it relaxed. In each cell the molecules have given 1 to the face, where by the equation they give 2. The values are of the relaxed structure.", "rev-vdW-DF2": -2.13, "r²SCAN+rVV10": -2.32, "optB88-vdW": -2.58, "BEEF-vdW": -1.34}], "agreement": {"margin": 0.1, "all methods": {"on_each_member's_sign": {"agree": 3, "disagree": 0}, "on_each_pair's_order": {"agree": 3, "disagree": 0}}, "r²SCAN+rVV10 against rev-vdW-DF2": {"on_each_member's_sign": {"agree": 3, "disagree": 0}, "on_each_pair's_order": {"agree": 3, "disagree": 0}, "mean_difference": -0.257, "mean_absolute_difference_as_percent_of_the_mean_size": 8.8, "mean_absolute_difference_in_changes_between_members_as_percent_of_their_mean_size": 8.4}, "optB88-vdW against rev-vdW-DF2": {"on_each_member's_sign": {"agree": 3, "disagree": 0}, "on_each_pair's_order": {"agree": 3, "disagree": 0}, "mean_difference": -0.497, "mean_absolute_difference_as_percent_of_the_mean_size": 17.1, "mean_absolute_difference_in_changes_between_members_as_percent_of_their_mean_size": 4.9}, "BEEF-vdW against rev-vdW-DF2": {"on_each_member's_sign": {"agree": 3, "disagree": 0}, "on_each_pair's_order": {"agree": 3, "disagree": 0}, "mean_difference": 0.83, "mean_absolute_difference_as_percent_of_the_mean_size": 28.6, "mean_absolute_difference_in_changes_between_members_as_percent_of_their_mean_size": 14.0}}}, {"quantity": "the change of work function, in eV", "methods_and_checks": ["Plane-wave PAW DFT in VASP 6.6.1, at 0 K with no vibrations. rev-vdW-DF2 relaxed the structures, and r²SCAN+rVV10, optB88-vdW and BEEF-vdW are single points on those. These calculations missed our marks against measured monolayers, as their changes of work function are off by 69 to 87%, mostly too negative, and their energies are unchecked. A second, harder search of 55 random layers found a packing over 0.1 eV lower for 3 of them, by up to 0.3 eV (16%). It moved their changes of work function, which depend strongly on the packing, by about 0.14 eV (12%) on average, and by up to 1.6 eV."], "members": [{"member": "R–COOH → RCOO* + H*", "rev-vdW-DF2": -2.22, "r²SCAN+rVV10": -2.22, "optB88-vdW": -2.21, "BEEF-vdW": -2.08}, {"member": "R–PO(OH)₂ → RPO₃H* + H*", "note": "A proton has passed between the cell's heads, which hold 0 and 2 acidic H, so the equation gives only their average form.", "rev-vdW-DF2": -1.85, "r²SCAN+rVV10": -1.82, "optB88-vdW": -1.84, "BEEF-vdW": -1.73}, {"member": "R–SH → RS* + H*", "note": "Protons moved as it relaxed. In each cell the molecules have given 1 to the face, where by the equation they give 2. The values are of the relaxed structure.", "rev-vdW-DF2": -0.46, "r²SCAN+rVV10": -0.43, "optB88-vdW": -0.44, "BEEF-vdW": -0.38}], "agreement": {"margin": 0.3, "all methods": {"on_each_member's_sign": {"agree": 3, "disagree": 0}, "on_each_pair's_order": {"agree": 3, "disagree": 0}}, "r²SCAN+rVV10 against rev-vdW-DF2": {"on_each_member's_sign": {"agree": 3, "disagree": 0}, "on_each_pair's_order": {"agree": 3, "disagree": 0}, "mean_difference": 0.02, "mean_absolute_difference_as_percent_of_the_mean_size": 1.3, "mean_absolute_difference_in_changes_between_members_as_percent_of_their_mean_size": 1.7}, "optB88-vdW against rev-vdW-DF2": {"on_each_member's_sign": {"agree": 3, "disagree": 0}, "on_each_pair's_order": {"agree": 3, "disagree": 0}, "mean_difference": 0.0133, "mean_absolute_difference_as_percent_of_the_mean_size": 0.9, "mean_absolute_difference_in_changes_between_members_as_percent_of_their_mean_size": 0.6}, "BEEF-vdW against rev-vdW-DF2": {"on_each_member's_sign": {"agree": 3, "disagree": 0}, "on_each_pair's_order": {"agree": 3, "disagree": 0}, "mean_difference": 0.113, "mean_absolute_difference_as_percent_of_the_mean_size": 7.5, "mean_absolute_difference_in_changes_between_members_as_percent_of_their_mean_size": 3.4}}}]}